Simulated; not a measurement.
{"film": "amorphous In–Ga–Zn oxide (In:Ga:Zn = 2:2:1)", "defect": "one added F", "series": "Added F atoms in amorphous In–Ga–Zn oxide (In:Ga:Zn = 2:2:1), from site to site", "method": "Plane-wave PAW DFT in our DFT code, at the one k-point (¼, ¼, ¼) and at the film's own fixed lattice. r²SCAN found the structures, with the middle of a smooth cutoff at 330 eV in the searches and then at 540 eV. HSE06, DD-PBE0 and HISS are single points at those structures, at 510 eV. DD-PBE0 has 1/ε∞ = 0.278 of exact exchange, by the film's calculated ε∞, and HISS is a double range-separated hybrid. An even number of electrons was relaxed without spin, and then tested for a lower magnetic state in r²SCAN, but not in the hybrids. \"HSE06, relaxed\" is no single point, but has each structure converged again in HSE06. At each charge DFT relaxed starting structures about the site. Where a first round of those gave a form of the wanted sort, with an even number of electrons, a learned potential proposed more. The lowest form of that sort was taken, which needn't be the lowest in the cell. Where hops were searched, it then settled, step by step, into any lower minimum that it reaches with its charge kept, either over less than 0.2 eV or, if that minimum is no hop away, by a way no higher than its lowest hop. The film wasn't annealed about it. Only the ion F⁻ was searched, between the film's atoms or in the place of an O that it pushes out. The first starts lay within about 3.5 Å of the chosen O, and were followed wherever they relaxed to. A hop moves the defect by over 1.5 Å, or changes which anions are bonded to each other. It keeps its charge all the way, and in r²SCAN has a barrier back of at least 0.15 eV. Ways on which the charge leaves for a band weren't aimed at, and don't count. A move of under 2.5 Å counts only if the ion both loses a metal and gains one. Changing places with an O was hardly searched. A hop may only cross the void that it's in, and leaving that can take several times as much, so the lowest doesn't show how mobile it is. A hop's barrier is r²SCAN's highest saddle over the start, with no zero-point energy or correction for images. Where it has several, those within 0.1 eV of that one were tested too, and some lower ones, as where its prefactor is large. Its rate adds the waiting time over any of them that lengthens the wait by a quarter or more in some method. An untested one may still be the slowest. A rate is along that one way, and counts no time in any minimum but the start. A hop's end may fall further. A single hop may be undone, so these aren't the activation energies of diffusion. Climbing-image nudged elastic bands (NEBs) ran towards the likeliest neighbouring minima. A saddle was sought at each hump, and any that converged was relaxed down both sides, until saddles, or NEBs with no hump, joined the two ends, or a few rounds had run. The lowest hops found are given, with each sort of end in turn. Rates are from harmonic transition-state theory with quantum modes and no thermal expansion, times Skodje and Truhlar's tunnelling factor for a parabolic barrier. A prefactor is one saddle's rate divided by exp(−barrier/kT), so it includes the zero-point energy, which the barrier leaves out. Every method's rate has r²SCAN's prefactor, in which any other mode within 15 cm⁻¹ of zero counts as 15. The modes are the whole cell's, at the lower cutoff. Structures and charges are r²SCAN's. A way that was still unjoined after a few rounds of NEBs was dropped, unless those put it under every joined hop, in which case more were run. In, Ga and Zn count as bonded to O, F or N within 2.65, 2.35 and 2.5 Å, and to Cl within 0.35 more. Two anions are bonded within 2.1 Å, or 2.3 with Cl. A metal's count of O leaves out an added O₂. Its bond to O is broken or made if it passes that length by 0.15 Å on both sides.", "film's_making": "The film is modelled by 8 cubic, periodic and stoichiometric cells of 168 atoms, with no surface and no hydrogen of their own. A learned potential cooled each from a melt, at 10 K/ps from 1,900 to 700 K, at no pressure. r²SCAN relaxed the cells to zero pressure, though a cube keeps a shear stress of about 1 GPa, and aged them: it put a vacancy (neutral, and +2) or a proton at each O, or a hydride beside each metal atom, relaxed, undid that and relaxed again, and kept any form that was over 0.04 eV lower with no O–O or metal–metal bond. A wider search can still find lower ones. A sputtered or ALD film isn't made so, and its structure may differ.", "known_errors": "At 14 sites of seven such defects in two compositions, r²SCAN's search was repeated with about twice the starts and paths. Two, of F and Cl in an O's place, found lower starts and hadn't ended. Of the others' 14 lowest barriers, eight stayed within 0.05 eV, and six fell, by 3 to 23%, so a lower hop is often missed. Converged again in cells four times as large, in r²SCAN at the lower cutoff, 13 barriers moved by 0.06 eV (root mean square; 4% of their mean), and one of them by about 20%. Another, which moves 26 atoms, didn't converge there. At the same structures, 94 r²SCAN barriers, none of them O₂'s, differed in VASP by 0.05 eV (root mean square; 4% of their mean), and the oxide ion's by 9%. Against the RPA at the same structures, 131 barriers of F, Cl, N₂ and the oxide ion differed by 8% in r²SCAN, 4% in HSE06, 5% in DD-PBE0 and 14% in HISS (root mean squares, over their mean of 1.3 eV). These defects' prefactors weren't tested, and nor was the harmonic approximation.", "lab_check": "We know of no measured barrier or rate that is surely this defect's, so these values are unchecked.", "cell": {"atoms": "In28 Ga28 Zn14 O98", "side_Å": 12.84, "film's_density_g/cm³": 5.88}, "site": "cell 3, site 73, an O that was chosen at random, apart from its cell's others", "charges": [{"charge": "−1", "start": {"it_is": "a fluoride ion", "its_anions": [{"atom": "F", "its_metals_(and_how_many_O_each_has)": "Ga at 2.03 Å (4 O), In at 2.17 Å (5 O)", "Bader_charge_e": -0.8}]}, "search": "21 relaxations at neighbouring places, 15 NEBs and 14 saddles, some of which may be the same", "hops": [{"hop": "F moves to another place", "its_move_Å": 2.39, "its_metals": {"kept": "In", "lost": "Ga", "gained": "InZn"}, "saddles_on_the_way": 1, "film's_change": {"furthest_move": "F by 2.39 Å", "move_over_0.5_Å": "1 F, 1 O and 1 Zn", "bonds_broken": "1 In–O and 1 Zn–O", "bonds_made": "1 Zn–O"}, "saddle": {"its_unstable_mode_moves_most": "F", "its_anions": [{"atom": "F", "its_metals_(and_how_many_O_each_has)": "In at 2.06 Å (5 O), Zn at 2.34 Å (4 O)", "Bader_charge_e": -0.8}], "atoms_within_3.5_Å_of_the_moving_F_xyz": "F 0.00 0.00 0.00; In -0.21 -1.66 -1.22; Zn -2.24 0.50 0.45; O -2.20 -0.94 -0.95; O 1.51 2.09 -0.48; O -1.22 1.93 1.32; O 1.48 -2.40 -0.18; Ga 1.51 1.26 -2.08; O 0.62 -0.27 -2.79; Ga 0.06 2.87 0.35; O 1.50 0.39 2.55; In 2.72 1.56 1.32; In -0.05 1.58 3.06", "imaginary_wavenumber_cm⁻¹": 67}, "end": {"it_is": "a fluoride ion", "its_anions": [{"atom": "F", "its_metals_(and_how_many_O_each_has)": "In at 2.20 Å (5 O), In at 2.28 Å (5 O), Zn at 2.29 Å (4 O)", "Bader_charge_e": -0.8}]}, "end_over_the_start_eV": {"r²SCAN": -0.17, "HSE06": -0.13, "DD-PBE0": -0.12, "HISS": -0.07, "HSE06, relaxed": -0.12}, "barrier_eV": {"r²SCAN": 0.21, "HSE06": 0.24, "DD-PBE0": 0.26, "HISS": 0.33, "HSE06, relaxed": 0.25}, "barrier's_range_across_methods": {"eV": 0.12, "percent_of_their_mean": 45}, "zero-point_change_eV": -0.02, "rates": {"100 °C": {"prefactor_THz": 2.5, "log10_of_the_rate_per_second": {"r²SCAN": 9.5, "HSE06": 9.2, "DD-PBE0": 8.9, "HISS": 8.0, "HSE06, relaxed": 9.1}, "range_in_decades": 1.6}, "250 °C": {"prefactor_THz": 2.3, "log10_of_the_rate_per_second": {"r²SCAN": 10.3, "HSE06": 10.1, "DD-PBE0": 9.9, "HISS": 9.2, "HSE06, relaxed": 10.0}, "range_in_decades": 1.1}, "400 °C": {"prefactor_THz": 2.2, "log10_of_the_rate_per_second": {"r²SCAN": 10.8, "HSE06": 10.6, "DD-PBE0": 10.4, "HISS": 9.9, "HSE06, relaxed": 10.5}, "range_in_decades": 0.9}}}, {"hop": "F moves to another place", "its_move_Å": 3.42, "its_metals": {"kept": "In", "lost": "Ga", "gained": "Ga"}, "saddles_on_the_way": 1, "film's_change": {"furthest_move": "F by 3.42 Å", "move_over_0.5_Å": "1 F, 2 O and 2 Zn", "bonds_broken": "2 Zn–O", "bonds_made": "2 In–O and 1 Zn–O"}, "saddle": {"its_unstable_mode_moves_most": "F", "its_anions": [{"atom": "F", "its_metals_(and_how_many_O_each_has)": "Zn at 2.14 Å (4 O), In at 2.25 Å (5 O)", "Bader_charge_e": -0.8}], "atoms_within_3.5_Å_of_the_moving_F_xyz": "F 0.00 0.00 0.00; Zn 0.23 -0.16 -2.12; In 0.86 -2.03 0.43; O 1.95 -0.88 -1.11; O -0.87 -1.76 1.56; Zn -1.35 0.02 2.28; O -0.67 1.53 -2.09; O -2.25 1.37 0.89; Ga 2.70 0.69 -0.37; Ga -2.00 1.78 -0.90; O 2.38 1.05 1.38; Ga 1.13 2.23 2.06; O -0.70 -1.82 -2.61; O -0.07 1.24 3.05", "imaginary_wavenumber_cm⁻¹": 48}, "end": {"it_is": "a fluoride ion", "its_anions": [{"atom": "F", "its_metals_(and_how_many_O_each_has)": "Ga at 1.91 Å (4 O), In at 2.34 Å (5 O)", "Bader_charge_e": -0.79}]}, "end_over_the_start_eV": {"r²SCAN": 0.12, "HSE06": 0.18, "DD-PBE0": 0.2, "HISS": 0.27, "HSE06, relaxed": 0.19}, "barrier_eV": {"r²SCAN": 0.45, "HSE06": 0.43, "DD-PBE0": 0.42, "HISS": 0.39, "HSE06, relaxed": 0.43}, "barrier's_range_across_methods": {"eV": 0.06, "percent_of_their_mean": 14}, "zero-point_change_eV": 0.01, "rates": {"100 °C": {"prefactor_THz": 1.9, "log10_of_the_rate_per_second": {"r²SCAN": 6.2, "HSE06": 6.5, "DD-PBE0": 6.6, "HISS": 6.9, "HSE06, relaxed": 6.4}, "range_in_decades": 0.8}, "250 °C": {"prefactor_THz": 2.0, "log10_of_the_rate_per_second": {"r²SCAN": 7.9, "HSE06": 8.2, "DD-PBE0": 8.3, "HISS": 8.5, "HSE06, relaxed": 8.1}, "range_in_decades": 0.6}, "400 °C": {"prefactor_THz": 2.0, "log10_of_the_rate_per_second": {"r²SCAN": 8.9, "HSE06": 9.1, "DD-PBE0": 9.2, "HISS": 9.4, "HSE06, relaxed": 9.1}, "range_in_decades": 0.4}}}], "barriers_of_the_other_hops_that_were_found,_in_r²SCAN_at_the_lower_cutoff_eV": [0.46, 1.12, 1.58, 2.2, 2.32], "notes": ["r²SCAN's search also met a minimum 0.17 eV under the start, with the defect 2.4 Å away and 3 of the atoms moved by over 0.5 Å."]}], "note_on_the_runs": "A run of rough relaxations has up to four, with the time of all and the steps of the longest.", "run_times": ["rough r²SCAN relaxations of a search, in our DFT code, 6 runs (169 atoms): 110 to 1,707 s each on 4 vCPUs (AMD EPYC, Intel Xeon).", "rough r²SCAN bands, with their saddles and descents, in our DFT code, 15 runs (169 atoms): 226 to 9,553 s each on 4 vCPUs (AMD EPYC, AMD EPYC 9755, Intel Xeon).", "r²SCAN saddle search and single point, in our DFT code, 2 runs (169 atoms): 286 to 289 s each on 8 vCPUs (AMD EPYC).", "single points in HSE06, DD-PBE0, HISS, with the search for lower states, in our DFT code, 2 runs (169 atoms): 1,659 to 1,897 s each on 16 vCPUs (Intel Xeon).", "HSE06 saddle search and single point, in our DFT code (169 atoms): 921 s on 16 vCPUs (Intel Xeon).", "r²SCAN relaxation and single point, in our DFT code, 2 runs (169 atoms): 159 to 231 s each on 8 vCPUs (AMD EPYC).", "HSE06 relaxation and single point, in our DFT code, 2 runs (169 atoms): 23 to 24 s each on one H100.", "the whole cell's rough r²SCAN force constants, by finite differences, in our DFT code, 3 runs (169 atoms): 211 to 224 s each on one H100.", "single points in HSE06, DD-PBE0, HISS, with the search for lower states, in our DFT code, 2 runs (169 atoms): 44 to 51 s each on one H100.", "HSE06 saddle search and single point, in our DFT code (169 atoms): 32 s on one H100."]}